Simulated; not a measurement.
{"series": "Thermal ALD from MoI4 and (CH3)2NNH2", "what_changes": "the film or its face", "about": "These values are gathered from the members' own records, and the series may have further members that aren't given here. A pair of members is compared in the methods that have both. The methods disagree on it if two put it in opposite orders, each by more than any stated margin, and it's otherwise too close to tell if one is within that margin. Signs are counted likewise. A percentage is null where the mean size is within the margin. Agreement between methods doesn't show that they're right.", "quantities": [{"quantity": "the lowest temperature at which the precursor by itself goes on depositing its metal, or a carbide, nitride, oxide or phosphide of it, in K", "methods_and_checks": ["Our own mean-field simulations of thermal ALD on one face of the film, every 25 °C from 50 to 650 °C, with rate constants from plane-wave DFT: rev-vdW-DF2's structures and vibrations, and each functional's single points. Doses are 10 Pa of the precursor for 2 s and 100 Pa of each co-reactant for 10 s. optB88-vdW is close kin to rev-vdW-DF2, and RPBE has no dispersion, which can give a molecule a false barrier to landing. The model has only the film's own surface and buries free carbon only where a quantity says so, so it can miss the decomposition that ends a real window. It assumes that by-products never return, so that an uphill cycle can run, that a dose of Si or B limits itself, and that just one layer of a compound film can react in a cycle, and mixes freely. It also assumes that H and a co-reactant's own species don't crowd the precursor's, though in DFT's layers they do. Many windows rest on that, so a note gives rev-vdW-DF2's value with shared crowding where it differs. Each cycle has its own list of steps, whose choice can change a carbon-bearing precursor's growth hundreds of times, and decide whether there is any. A full layer can jam, since a step's products need their whole size in it, which can give a false lack of growth. Growth can be very sensitive to those sizes: making one residue 7% smaller cut one cycle's a hundredfold, and giving fragments that differ only in H their own sizes, in place of one, moved some onsets by over 200 K, in several functionals alike. Growth counts as the film's where it's near its composition, the precursor doesn't go on depositing with its residues, and no one foreign solid stays favoured, with over one atom a nm² of its foreign elements on the face, through all the doses (in unlimited growth, the precursor's) of the last cycle, or of most of the last ones where they swing. One usually is after some dose, so a real film may be impure. Growth doesn't count as self-limited where a longer dose of the precursor, or of a co-reactant with Al or Zn, was found to raise the deposit steeply, to several layers. All four functionals put every checked deposition from a halide, a carbonyl or RuO4 too far uphill, by about half of its enthalpy's mean size, so a lack of growth, or etching, may be false even where they agree. This model missed our pass mark against published processes (70% of each outcome right, and temperatures within 50 K, better than guessing their median and 75% in order). So did an earlier version, whose cases guided its changes. It ran at its own doses, on flat faces, and is fitted to no case, but wasn't built blind to any. Growth counted, self-limited or not, at any temperature that the paper tried, unless one foreign solid stayed favoured. The figures are rev-vdW-DF2's. Its new cases are too few for a pass. Of 6 processes that grew the metal, it grew it in 3, but all of those are just old cases with one more dose. In 6 that grew an oxide or a nitride, it grew no metal, but nothing else either. For 7 precursors, its temperatures of decomposition were a mean 219 K from the published ones (42% of the absolute temperature; +162 K with its sign), or 120 K (23%; +40 K) if their carbon can become graphite, against 85 K for guessing their median. Many of the published ones are only upper bounds, and one is disputed. On the old cases, which are no test of the changes, it grew the metal in 19 of the 24 that did (RPBE in 4, and rev-vdW-DF2 in 2 if every adsorbate crowds every other), and wrongly in 3 of the 11 that didn't. It was off by 78 K (16%; +58 K) in 18 lowest reported temperatures of growth, against 47 K for guessing, and by 267 K (50%; +255 K) in 8 of decomposition, or 126 K (24%; +37 K) with graphite, against 86 K. Temperatures outside 50 to 650 °C count as those ends, and without graphite 9 of the 15 precursors didn't decompose below 650 °C. Most of the processes that grew the metal burn the ligands of Ru, Rh or Ir, and none confirms the model's growth from a chloride, or of a silicide or an aluminide. The model also missed our pass mark on published processes for Co, Cu, Ni, Pt, W and four nitrides, with no silicide or aluminide among them. They were listed beforehand, but the model was then changed after runs on closely related cycles, and a few weren't calculated. In rev-vdW-DF2 it grew the metal in 13 of 15 that did (7 if every adsorbate crowds every other, and 4 in RPBE), though two of those were only a Cu precursor's own decomposition. The count stayed at 13 until more of nitrogen's steps were added, which made it 14, but that came after these results had been seen, so the gain is no test. It grew the metal in just 2 of 12 more that had been set aside as poorer tests. It grew a conducting nitride in 2 of 10 that did, and only from 450 °C. Of 28 that gave an oxide, another nitride or nothing, it wrongly grew the conductor in 11 (4 with that crowding), and nothing in 14. With O₂ or O₃ as the only co-reactant, all 12 processes of Co, Cu, Ni and W really gave oxides, but it gave the metal in 7. It was off by a mean 122 K (23% of the absolute temperature; +89 K with its sign) in 11 lowest reported temperatures of growth, most of all on the nitrides, against 79 K for guessing their median. In 11 temperatures of decomposition, many only bounds and none on Cu or Ni, it was off by 264 K (51%; +264 K), or 135 K (26%; +84 K) with graphite, against 66 K. Those figures count as 650 °C the 2 that didn't grow below that, and the 7 that didn't decompose (1 with graphite)."], "members": [{"member": "Mo(110)", "note": "MoI3 leaves as fast as its vapour pressure in the model allows at 400 to 425 °C in rev-vdW-DF2; 425 to 525 °C in r²SCAN+rVV10; 425 to 450 °C in optB88-vdW. That rate is an upper bound, and the pressure can be several powers of ten off, so any etching, onset or end of growth there is unsure. In rev-vdW-DF2 MoI4's dose is over 10,000 times its vapour pressure at 50 to 75 °C, so it would probably just condense there. The model doesn't let it, so any growth there may be false.", "rev-vdW-DF2": 523.0, "r²SCAN+rVV10": 623.0, "optB88-vdW": 548.0, "RPBE": 448.0}, {"member": "β-Mo₂N(001)", "note": "On a nitride the model has only some of the states through which a real cycle may run, and the metal has to lose its halogens and organic ligands before it joins the film. That can decide the outcome, so a lack of growth may be false. Any metal from the precursor by itself grows at this compound face's rates, though it would soon cover the face, so such growth may be false. MoI3 leaves as fast as its vapour pressure in the model allows at 400 to 450 °C in rev-vdW-DF2; 425 to 550 °C in r²SCAN+rVV10; 425 to 475 °C in optB88-vdW. That rate is an upper bound, and the pressure can be several powers of ten off, so any etching, onset or end of growth there is unsure. In rev-vdW-DF2 MoI4's dose is over 10,000 times its vapour pressure at 50 to 75 °C, so it would probably just condense there. The model doesn't let it, so any growth there may be false.", "rev-vdW-DF2": 573.0, "r²SCAN+rVV10": 673.0, "optB88-vdW": 598.0, "RPBE": 598.0}], "agreement": {"margin": 25.0, "all methods but RPBE": {"on_each_member's_sign": {"agree": 2, "disagree": 0}, "on_each_pair's_order": {"agree": 1, "disagree": 0}}, "all methods": {"on_each_member's_sign": {"agree": 2, "disagree": 0}, "on_each_pair's_order": {"agree": 1, "disagree": 0}}, "r²SCAN+rVV10 against rev-vdW-DF2": {"on_each_member's_sign": {"agree": 2, "disagree": 0}, "on_each_pair's_order": {"agree": 1, "disagree": 0}, "mean_difference": 100.0, "mean_absolute_difference_as_percent_of_the_mean_size": 18.2, "mean_absolute_difference_in_changes_between_members_as_percent_of_their_mean_size": 0.0}, "optB88-vdW against rev-vdW-DF2": {"on_each_member's_sign": {"agree": 2, "disagree": 0}, "on_each_pair's_order": {"agree": 1, "disagree": 0}, "mean_difference": 25.0, "mean_absolute_difference_as_percent_of_the_mean_size": 4.6, "mean_absolute_difference_in_changes_between_members_as_percent_of_their_mean_size": 0.0}, "RPBE against rev-vdW-DF2": {"on_each_member's_sign": {"agree": 2, "disagree": 0}, "on_each_pair's_order": {"agree": 1, "disagree": 0}, "mean_difference": -25.0, "mean_absolute_difference_as_percent_of_the_mean_size": 9.1, "mean_absolute_difference_in_changes_between_members_as_percent_of_their_mean_size": 200.0}}}, {"quantity": "the width of the film's window of self-limited growth up to 400 °C, in K (25 for each temperature in it)", "methods_and_checks": ["Our own mean-field simulations of thermal ALD on one face of the film, every 25 °C from 50 to 650 °C, with rate constants from plane-wave DFT: rev-vdW-DF2's structures and vibrations, and each functional's single points. Doses are 10 Pa of the precursor for 2 s and 100 Pa of each co-reactant for 10 s. optB88-vdW is close kin to rev-vdW-DF2, and RPBE has no dispersion, which can give a molecule a false barrier to landing. The model has only the film's own surface and buries free carbon only where a quantity says so, so it can miss the decomposition that ends a real window. It assumes that by-products never return, so that an uphill cycle can run, that a dose of Si or B limits itself, and that just one layer of a compound film can react in a cycle, and mixes freely. It also assumes that H and a co-reactant's own species don't crowd the precursor's, though in DFT's layers they do. Many windows rest on that, so a note gives rev-vdW-DF2's value with shared crowding where it differs. Each cycle has its own list of steps, whose choice can change a carbon-bearing precursor's growth hundreds of times, and decide whether there is any. A full layer can jam, since a step's products need their whole size in it, which can give a false lack of growth. Growth can be very sensitive to those sizes: making one residue 7% smaller cut one cycle's a hundredfold, and giving fragments that differ only in H their own sizes, in place of one, moved some onsets by over 200 K, in several functionals alike. Growth counts as the film's where it's near its composition, the precursor doesn't go on depositing with its residues, and no one foreign solid stays favoured, with over one atom a nm² of its foreign elements on the face, through all the doses (in unlimited growth, the precursor's) of the last cycle, or of most of the last ones where they swing. One usually is after some dose, so a real film may be impure. Growth doesn't count as self-limited where a longer dose of the precursor, or of a co-reactant with Al or Zn, was found to raise the deposit steeply, to several layers. All four functionals put every checked deposition from a halide, a carbonyl or RuO4 too far uphill, by about half of its enthalpy's mean size, so a lack of growth, or etching, may be false even where they agree. This model missed our pass mark against published processes (70% of each outcome right, and temperatures within 50 K, better than guessing their median and 75% in order). So did an earlier version, whose cases guided its changes. It ran at its own doses, on flat faces, and is fitted to no case, but wasn't built blind to any. Growth counted, self-limited or not, at any temperature that the paper tried, unless one foreign solid stayed favoured. The figures are rev-vdW-DF2's. Its new cases are too few for a pass. Of 6 processes that grew the metal, it grew it in 3, but all of those are just old cases with one more dose. In 6 that grew an oxide or a nitride, it grew no metal, but nothing else either. For 7 precursors, its temperatures of decomposition were a mean 219 K from the published ones (42% of the absolute temperature; +162 K with its sign), or 120 K (23%; +40 K) if their carbon can become graphite, against 85 K for guessing their median. Many of the published ones are only upper bounds, and one is disputed. On the old cases, which are no test of the changes, it grew the metal in 19 of the 24 that did (RPBE in 4, and rev-vdW-DF2 in 2 if every adsorbate crowds every other), and wrongly in 3 of the 11 that didn't. It was off by 78 K (16%; +58 K) in 18 lowest reported temperatures of growth, against 47 K for guessing, and by 267 K (50%; +255 K) in 8 of decomposition, or 126 K (24%; +37 K) with graphite, against 86 K. Temperatures outside 50 to 650 °C count as those ends, and without graphite 9 of the 15 precursors didn't decompose below 650 °C. Most of the processes that grew the metal burn the ligands of Ru, Rh or Ir, and none confirms the model's growth from a chloride, or of a silicide or an aluminide. The model also missed our pass mark on published processes for Co, Cu, Ni, Pt, W and four nitrides, with no silicide or aluminide among them. They were listed beforehand, but the model was then changed after runs on closely related cycles, and a few weren't calculated. In rev-vdW-DF2 it grew the metal in 13 of 15 that did (7 if every adsorbate crowds every other, and 4 in RPBE), though two of those were only a Cu precursor's own decomposition. The count stayed at 13 until more of nitrogen's steps were added, which made it 14, but that came after these results had been seen, so the gain is no test. It grew the metal in just 2 of 12 more that had been set aside as poorer tests. It grew a conducting nitride in 2 of 10 that did, and only from 450 °C. Of 28 that gave an oxide, another nitride or nothing, it wrongly grew the conductor in 11 (4 with that crowding), and nothing in 14. With O₂ or O₃ as the only co-reactant, all 12 processes of Co, Cu, Ni and W really gave oxides, but it gave the metal in 7. It was off by a mean 122 K (23% of the absolute temperature; +89 K with its sign) in 11 lowest reported temperatures of growth, most of all on the nitrides, against 79 K for guessing their median. In 11 temperatures of decomposition, many only bounds and none on Cu or Ni, it was off by 264 K (51%; +264 K), or 135 K (26%; +84 K) with graphite, against 66 K. Those figures count as 650 °C the 2 that didn't grow below that, and the 7 that didn't decompose (1 with graphite)."], "members": [{"member": "Mo(110)", "note": "MoI3 leaves as fast as its vapour pressure in the model allows at 400 to 425 °C in rev-vdW-DF2; 425 to 525 °C in r²SCAN+rVV10; 425 to 450 °C in optB88-vdW. That rate is an upper bound, and the pressure can be several powers of ten off, so any etching, onset or end of growth there is unsure. In rev-vdW-DF2 MoI4's dose is over 10,000 times its vapour pressure at 50 to 75 °C, so it would probably just condense there. The model doesn't let it, so any growth there may be false.", "rev-vdW-DF2": 0.0, "r²SCAN+rVV10": 0.0, "optB88-vdW": 0.0, "RPBE": 0.0}, {"member": "β-Mo₂N(001)", "note": "On a nitride the model has only some of the states through which a real cycle may run, and the metal has to lose its halogens and organic ligands before it joins the film. That can decide the outcome, so a lack of growth may be false. In rev-vdW-DF2 a deposit of another composition grows at 425 to 650 °C, which doesn't count as the film. At 425 °C the solids gain 0.31 N for each Mo. Any metal from the precursor by itself grows at this compound face's rates, though it would soon cover the face, so such growth may be false. MoI3 leaves as fast as its vapour pressure in the model allows at 400 to 500 °C in rev-vdW-DF2; 425 to 550 °C in r²SCAN+rVV10; 425 to 525 °C in optB88-vdW. That rate is an upper bound, and the pressure can be several powers of ten off, so any etching, onset or end of growth there is unsure. In rev-vdW-DF2 MoI4's dose is over 10,000 times its vapour pressure at 50 to 75 °C, so it would probably just condense there. The model doesn't let it, so any growth there may be false. Near or below the simulated amounts of C*, DFT's layers rebuild the face or react, so their saturation is unsure, and a real face may go on reacting.", "rev-vdW-DF2": 0.0, "r²SCAN+rVV10": 0.0, "optB88-vdW": 0.0, "RPBE": 0.0}], "agreement": {"margin": 25.0, "all methods but RPBE": {"on_each_member's_sign": {"agree": 0, "disagree": 0, "too_close_to_tell": 2}, "on_each_pair's_order": {"agree": 0, "disagree": 0, "too_close_to_tell": 1}}, "all methods": {"on_each_member's_sign": {"agree": 0, "disagree": 0, "too_close_to_tell": 2}, "on_each_pair's_order": {"agree": 0, "disagree": 0, "too_close_to_tell": 1}}, "r²SCAN+rVV10 against rev-vdW-DF2": {"on_each_member's_sign": {"agree": 0, "disagree": 0, "too_close_to_tell": 2}, "on_each_pair's_order": {"agree": 0, "disagree": 0, "too_close_to_tell": 1}, "mean_difference": 0.0, "mean_absolute_difference_as_percent_of_the_mean_size": null, "mean_absolute_difference_in_changes_between_members_as_percent_of_their_mean_size": null}, "optB88-vdW against rev-vdW-DF2": {"on_each_member's_sign": {"agree": 0, "disagree": 0, "too_close_to_tell": 2}, "on_each_pair's_order": {"agree": 0, "disagree": 0, "too_close_to_tell": 1}, "mean_difference": 0.0, "mean_absolute_difference_as_percent_of_the_mean_size": null, "mean_absolute_difference_in_changes_between_members_as_percent_of_their_mean_size": null}, "RPBE against rev-vdW-DF2": {"on_each_member's_sign": {"agree": 0, "disagree": 0, "too_close_to_tell": 2}, "on_each_pair's_order": {"agree": 0, "disagree": 0, "too_close_to_tell": 1}, "mean_difference": 0.0, "mean_absolute_difference_as_percent_of_the_mean_size": null, "mean_absolute_difference_in_changes_between_members_as_percent_of_their_mean_size": null}}}]}